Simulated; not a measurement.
{"material": "Fm-3m Ni(110) on P4₂/mnm GeO₂(100)", "family": "metals on semiconductors and insulators", "design": {"substrate": "GeO2", "film": "Ni", "fit": 1}, "method": "One abrupt interface between two stoichiometric slabs in vacuum, at 0 K, with the film strained to the substrate. Indices are on the axes of each space group's standard setting. Each crystal was relaxed beforehand in r²SCAN+rVV10 in VASP. The learned potential PET-MAD ranked its faces and endings, and with D3 chose the arrangement, and but for magnetic metals and some other magnets set the film's thinning and inner displacements and each slab's far face, which DFT holds as they are. r²SCAN+rVV10 in our DFT code (PAW, 480 eV, dipole correction) relaxed up to 6 Å on each side of the interface, and the same atoms of each slab alone, for up to three pairs of endings. The values are those of the pair with the highest work of separation less the cost of its two cuts, which is the potential's less what the bare slabs gain in DFT. Band edges are those of the unstrained bulk crystals in HSE06, plus any spin–orbit shift from r²SCAN in VASP, lined up by the atoms' potentials in each slab's middle, and followed to the interface along any field there.", "check_against_measurements": {"summary": "The barriers were compared with published measurements on 249 pairs, whatever face was measured and with a pair's two barriers related by its measured gap, and were 0.45 eV off for electrons and 0.53 for holes (root mean square), with the largest misses on wide gaps. Their differences between two substrates under one metal beat predicting none, though for electrons only narrowly without the gaps of over 5 eV, but those between two metals on one substrate didn't: they were 0.44 eV off against 0.38, though 70% of those measured at 0.2 eV or more had the right sign. The works were compared with those of 62 pairs, mostly from liquid drops on ceramics or glass and then raised by 28% (the median by which the solid metals' calculated surface energies exceed their liquids' measured surface tensions), and were 0.76 J/m² too high on average, most of all on nitrides, SiC and diamond, and their differences were worse than predicting none (1.04 against 0.54 J/m²). The dipole is unchecked. Where two metals' barriers were calculated to differ by 0.65 eV or more, the measured difference was typically a third of that, so a ranking of metals is the calculation's, and may not hold in real contacts. The 25 electron barriers that were calculated at 0.6 eV or less, with 1.5 eV or more for holes, were 0.5 eV too low on average. About a fifth of the library was added after this comparison: most of its magnets, ordered alloys and semimetals, every crystal of over 24 atoms, and those with Pr, Nd or a noble gas. Eleven electron barriers with those metals, seven of them Cr's, were then 0.77 eV off, or 0.43 without Cr on BN, which was 2.2 eV too low. Three more were stopped unfinished.", "properties": {"electron barrier": {"bar": "missed, with an error in a change of substrate of 0.63 eV, against a bar of 0.40 and 1.31 for predicting no change", "least_change_taken_as_resolved": "0.65 eV"}, "hole barrier": {"bar": "missed, with an error in a change of substrate of 0.80 eV, against a bar of 0.40 and 1.71 for predicting no change", "least_change_taken_as_resolved": "0.8 eV"}}, "failed": {"a barrier's change between two metals on one substrate": "an error of 0.44 eV, against a bar of 0.40 and 0.38 for predicting no change", "work of separation": "an error in a change of 1.04 J/m², against a bar of 0.45 and 0.54 for predicting no change"}}, "known_limit": "Against measurements of liquid metals on crystals with a gap, this method's works of separation did worse than predicting no change. They are those of ideal, clean faces, and can be many times the measured ones, above all on diamond, SiC and nitrides.", "warnings": ["Nothing tests how far the two crystals would react in time, or whether this interface could be grown. Other faces, endings or oxygen contents can give very different values."], "substrate": {"formula": "GeO2", "space_group": "P4_2/mnm", "lattice_lengths_A": [4.4, 4.4, 2.875], "face": "(100)", "cells_in_the_ending": 1, "outer_planes_before_relaxing": "O, Ge at 0.9 Å, O at 1.7 Å, O at 2.2 Å", "on_the_relaxed_bare_face": "each element's outermost atom lies at a depth of 0.0 Å for O and 1.0 Å for Ge", "hse06_gap_eV": 3.75, "r2scan_rvv10_gap_without_spin_orbit_coupling_eV": 2.51, "spin_orbit_coupling_included": true, "bare_ionisation_energy_eV": 9.57, "bare_electron_affinity_eV": 5.82}, "film": {"formula": "Ni", "space_group": "Fm-3m", "lattice_lengths_A": [3.469, 3.469, 3.469], "face": "(110)", "cells_in_the_ending": 1, "outer_planes_before_relaxing": "Ni, Ni at 1.2 Å, Ni at 2.5 Å", "note": "The lattice lengths are the unstrained crystal's, and the bare levels the strained film's.", "bare_work_function_eV": 4.35}, "fit": "3 cells of Ni(110) on 2 of GeO₂(100), with [1-1-2] along [010], in 25.3 Å² and 78 atoms; the film is strained by +3.5% and −4.3% in the plane and +0.4% along its normal", "values": {"electron_barrier_eV": 0.82, "hole_barrier_eV": 2.93, "work_of_separation_J_per_m2": 1.48, "shortest_distance_across_A": 1.89, "interface_dipole_eV": -2.29}, "standard_errors": {}, "definitions": {"electron_barrier_eV": "The substrate's conduction edge less the Fermi level.", "hole_barrier_eV": "The Fermi level less the substrate's valence edge.", "work_of_separation_J_per_m2": "The energy to part the interface into two relaxed slabs, with the film still strained.", "shortest_distance_across_A": "The shortest distance between an atom of the substrate and one of the film.", "interface_dipole_eV": "How far joining raises the film's levels against the substrate's, from where a common vacuum level puts them."}, "search": ["the learned potential PET-MAD, with D3's dispersion, relaxed 32 placings, and has a work of separation of 1.63 J/m² for this one", "GeO₂ ends, before relaxing and in one cell of its face, in O, Ge at 0.9 Å, O at 1.7 Å, O at 2.2 Å", "in the search, ferromagnetic Ni kept its bulk's structure throughout"], "other_endings": [], "bonding": "shortest distance across 1.89 Å (Ni–O, the film's atom first); contacts within 1.17 times their covalent radii and 0.7 Å of both atoms' shortest: Ni–O 7.9 per nm² at 1.89–1.90 Å, Ni–Ge 4.0 per nm² at 2.51 Å", "structure": {"cell_A": [[0.0, 4.4, 0.0], [-5.751, 0.0, 0.0], [0.0, 0.0, 43.2]], "symbols": "O Ge O O Ge O O Ge O O Ge O O Ge O O Ge O O Ge O O Ge O O Ge O O Ge O O Ge O O Ge O O Ge O O Ge O O Ge O O Ge O Ni Ni Ni Ni Ni Ni Ni Ni Ni Ni Ni Ni Ni Ni Ni Ni Ni Ni Ni Ni Ni Ni Ni Ni Ni Ni Ni Ni Ni Ni", "substrate_atoms": 48, "positions_from_the_learned_potential_A": [[-2.88, 1.6, 6.63], [-1.44, 2.12, 7.6], [-2.88, 3.2, 8.37], [-1.44, 0.92, 8.99], [-2.88, 0.0, 9.8], [-1.44, 3.54, 10.64], [-2.88, 1.34, 11.15], [-1.44, 2.2, 12.0], [-2.88, 3.06, 12.86], [-1.44, 0.86, 13.35], [-2.88, 0.0, 14.2], [-1.44, 3.54, 15.06], [-2.88, 1.34, 15.55], [-1.44, 2.2, 16.4], [-2.88, 3.06, 17.26], [-1.44, 0.86, 17.75], [-2.88, 0.0, 18.6], [-1.43, 3.54, 19.45], [-2.87, 1.32, 20.0], [-1.41, 2.22, 20.8], [-2.87, 3.11, 21.55], [-1.47, 0.98, 22.28], [-2.87, 4.33, 22.83], [-1.54, 3.53, 23.85], [-0.0, 1.6, 6.63], [-4.31, 2.12, 7.6], [-5.75, 3.2, 8.37], [-4.31, 0.92, 8.99], [-5.75, 0.0, 9.8], [-4.31, 3.54, 10.64], [-0.0, 1.34, 11.15], [-4.31, 2.2, 12.0], [0.0, 3.06, 12.86], [-4.31, 0.86, 13.35], [0.0, 0.0, 14.2], [-4.31, 3.54, 15.06], [0.0, 1.34, 15.55], [-4.31, 2.2, 16.4], [0.0, 3.06, 17.26], [-4.31, 0.86, 17.75], [0.0, 0.0, 18.6], [-4.32, 3.54, 19.45], [-0.0, 1.32, 20.0], [-4.34, 2.22, 20.81], [-0.0, 3.12, 21.69], [-4.29, 0.99, 22.27], [-0.0, 0.1, 23.24], [-4.22, 3.53, 23.84], [-1.88, 0.54, 36.57], [-1.88, 2.74, 35.34], [-1.88, 0.54, 34.11], [-5.71, 1.28, 32.88], [-1.88, 0.54, 31.64], [-1.88, 2.74, 30.41], [-1.88, 0.54, 29.18], [-1.88, 2.74, 27.95], [-1.88, 0.54, 26.72], [-1.88, 2.74, 25.49], [-3.79, 2.01, 36.57], [-3.79, 4.21, 35.34], [-3.79, 2.01, 34.11], [-1.88, 2.74, 32.88], [-3.79, 2.01, 31.64], [-3.79, 4.21, 30.41], [-3.79, 2.01, 29.18], [-3.79, 4.21, 27.95], [-3.79, 2.01, 26.72], [-3.79, 4.21, 25.49], [-5.71, 3.48, 36.57], [-5.71, 1.28, 35.34], [-5.71, 3.48, 34.11], [-3.79, 4.21, 32.88], [-5.71, 3.48, 31.64], [-5.71, 1.28, 30.41], [-5.71, 3.48, 29.18], [-5.71, 1.28, 27.95], [-5.71, 3.48, 26.72], [-5.71, 1.28, 25.49]], "relaxed_positions_A": [[-2.88, 1.6, 6.63], [-1.44, 2.12, 7.6], [-2.88, 3.2, 8.37], [-1.44, 0.92, 8.99], [-2.88, 0.0, 9.8], [-1.44, 3.54, 10.64], [-2.88, 1.34, 11.15], [-1.44, 2.2, 12.0], [-2.88, 3.06, 12.86], [-1.44, 0.86, 13.35], [-2.88, 0.0, 14.2], [-1.44, 3.54, 15.06], [-2.88, 1.34, 15.55], [-1.44, 2.2, 16.4], [-2.88, 3.06, 17.26], [-1.44, 0.86, 17.75], [-2.88, 0.0, 18.6], [-1.43, 3.53, 19.44], [-2.87, 1.32, 19.98], [-1.41, 2.22, 20.81], [-2.87, 3.11, 21.53], [-1.47, 0.98, 22.26], [-2.87, 4.32, 22.83], [-1.54, 3.53, 23.84], [-0.0, 1.6, 6.63], [-4.31, 2.12, 7.6], [-5.75, 3.2, 8.37], [-4.31, 0.92, 8.99], [-5.75, 0.0, 9.8], [-4.31, 3.54, 10.64], [-0.0, 1.34, 11.15], [-4.31, 2.2, 12.0], [0.0, 3.06, 12.86], [-4.31, 0.86, 13.35], [0.0, 0.0, 14.2], [-4.31, 3.54, 15.06], [0.0, 1.34, 15.55], [-4.31, 2.2, 16.4], [0.0, 3.06, 17.26], [-4.31, 0.86, 17.75], [0.0, 0.0, 18.6], [-4.32, 3.53, 19.44], [0.0, 1.32, 19.98], [-4.34, 2.21, 20.81], [0.01, 3.12, 21.68], [-4.28, 0.98, 22.26], [0.0, 0.1, 23.24], [-4.19, 3.56, 23.86], [-1.89, 0.53, 36.58], [-1.89, 2.73, 35.35], [-1.89, 0.53, 34.12], [-5.73, 1.27, 32.89], [-1.89, 0.53, 31.66], [-1.89, 2.73, 30.43], [-1.89, 0.54, 29.2], [-1.89, 2.73, 27.96], [-1.88, 0.54, 26.73], [-1.86, 2.72, 25.52], [-3.81, 2.0, 36.58], [-3.81, 4.2, 35.35], [-3.81, 2.0, 34.12], [-1.89, 2.73, 32.89], [-3.81, 2.0, 31.66], [-3.81, 4.2, 30.44], [-3.81, 1.99, 29.21], [-3.81, 4.2, 27.98], [-3.81, 1.98, 26.74], [-3.84, 4.19, 25.62], [-5.73, 3.47, 36.58], [-5.73, 1.27, 35.35], [-5.73, 3.47, 34.12], [-3.81, 4.2, 32.89], [-5.73, 3.47, 31.66], [-5.72, 1.26, 30.44], [-5.72, 3.46, 29.21], [-5.73, 1.27, 27.96], [-5.74, 3.46, 26.76], [-5.72, 1.24, 25.48]], "largest_force_eV_per_A": 0.053}, "run_times": ["structure search with the learned potential PET-MAD and D3 (78 atoms): 216 s on 16 vCPUs (AMD EPYC).", "r²SCAN+rVV10 potentials and edges of a bulk crystal in our DFT code (6 atoms): 4 s on 16 vCPUs (AMD EPYC).", "HSE06 band edges of a bulk crystal in our DFT code (6 atoms): 5 s on 16 vCPUs (AMD EPYC).", "r²SCAN+rVV10 relaxation of a slab in our DFT code, 3 runs (30 to 78 atoms): 38 to 1,212 s each on 16 vCPUs (AMD EPYC).", "r²SCAN+rVV10 single point of a slab in our DFT code, 3 runs (30 to 78 atoms): 30 to 1,219 s each on 16 vCPUs (AMD EPYC, Intel Xeon)."]}